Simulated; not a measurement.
{"material": "R-3m MgCN₂(01-12) on Pnma SrCaGe(001)", "family": "junctions of semiconductors and insulators", "design": {"substrate": "SrCaGe", "film": "MgCN2", "fit": 1}, "method": "One abrupt interface between two stoichiometric slabs in vacuum, at 0 K, with the film strained to the substrate. Indices are on the axes of each space group's standard setting. Each crystal was relaxed beforehand in r²SCAN+rVV10 in VASP. The learned potential PET-MAD ranked its faces and endings, and with D3 chose the arrangement, and but for magnetic metals and some other magnets set the film's thinning and inner displacements and each slab's far face, which DFT holds as they are. r²SCAN+rVV10 in our DFT code (PAW, 480 eV, dipole correction) relaxed up to 6 Å on each side of the interface, and the same atoms of each slab alone, for up to three pairs of endings. The values are those of the pair with the highest work of separation less the cost of its two cuts, which is the potential's less what the bare slabs gain in DFT. Band edges are those of the unstrained bulk crystals in HSE06, plus any spin–orbit shift from r²SCAN in VASP, lined up by the atoms' potentials in each slab's middle, and followed to the interface along any field there.", "check_against_measurements": {"summary": "The valence offsets were compared with published measurements on 103 pairs, whatever face was measured, and the conduction offsets on 40, many of them derived from measured gaps. They were 0.91 and 0.93 eV off (root mean square). Half of the valence offsets were within 0.38 eV, but 19 missed by over 1 eV, and the worst by 3.9 eV. Sorted afterwards, those with a face that is said to be made neutral by a partly filled plane, or with a warning of a field, did no better than predicting no change, and those with a gap of over 6 eV were about 1.2 eV off. The work and the dipole are unchecked. About a fifth of the library was added after this comparison: most of its magnets, ordered alloys and semimetals, every crystal of over 24 atoms, and those with Pr, Nd or a noble gas.", "properties": {"valence offset": {"bar": "missed, with a mean error in a change of 0.92 eV, against a bar of 0.35 and 1.76 for predicting no change", "least_change_taken_as_resolved": "0.95 eV"}, "conduction offset": {"bar": "missed, with a mean error in a change of 0.70 eV, against a bar of 0.35 and 1.42 for predicting no change", "least_change_taken_as_resolved": "0.95 eV"}}}, "known_limit": "Our DFT code often warns that a k-mesh, which is shifted off Γ, lacks the crystal's symmetry. For 107 bulk crystals with that warning, the HSE06 gaps were within 0.1 eV of VASP's. Its effect on the slabs is untested.", "warnings": ["Nothing tests how far the two crystals would react in time, or whether this interface could be grown. Other faces, endings or oxygen contents can give very different values."], "substrate": {"formula": "SrCaGe", "space_group": "Pnma", "lattice_lengths_A": [8.089, 4.923, 9.116], "face": "(001)", "cells_in_the_ending": 1, "outer_planes_before_relaxing": "Sr, CaGe at 0.8 Å, CaGe at 2.5 Å", "on_the_relaxed_bare_face": "each element's outermost atom lies at a depth of 0.0 Å for Sr, 0.8 Å for Ca and 0.8 Å for Ge", "hse06_gap_eV": 0.86, "r2scan_rvv10_gap_without_spin_orbit_coupling_eV": 0.73, "spin_orbit_coupling_included": true, "bare_ionisation_energy_eV": 2.68, "bare_electron_affinity_eV": 1.82}, "film": {"formula": "MgCN2", "space_group": "R-3m", "lattice_lengths_A": [3.243, 3.243, 14.116], "face": "(01-12)", "cells_in_the_ending": 1, "outer_planes_before_relaxing": "N, MgC at 0.5 Å, N at 0.9 Å, N at 2.6 Å", "on_the_relaxed_bare_face": "each element's outermost atom lies at a depth of 0.0 Å for N, 0.4 Å for C and 0.6 Å for Mg", "note": "The lattice lengths are the unstrained crystal's, and the bare levels the strained film's.", "hse06_gap_eV": 5.03, "r2scan_rvv10_gap_without_spin_orbit_coupling_eV": 4.21, "spin_orbit_coupling_included": false, "bare_ionisation_energy_eV": 6.25, "bare_electron_affinity_eV": 1.22}, "fit": "5 cells of MgCN₂(01-12) on 2 of SrCaGe(001), with [01-1-1] along [010], in 79.6 Å² and 200 atoms; the film is strained by −0.2% and −2.8% in the plane and +2.9% along its normal", "values": {"valence_offset_eV": -3.24, "conduction_offset_eV": 0.93, "work_of_separation_J_per_m2": 0.57, "shortest_distance_across_A": 2.61, "interface_dipole_eV": 0.33, "alignment": "straddling (type I), with the lower conduction edge in SrCaGe and the higher valence edge in SrCaGe"}, "standard_errors": {}, "definitions": {"valence_offset_eV": "The film's valence edge less the substrate's.", "conduction_offset_eV": "The film's conduction edge less the substrate's.", "work_of_separation_J_per_m2": "The energy to part the interface into two relaxed slabs, with the film still strained.", "shortest_distance_across_A": "The shortest distance between an atom of the substrate and one of the film.", "interface_dipole_eV": "How far joining raises the film's levels against the substrate's, from where a common vacuum level puts them."}, "search": ["the learned potential PET-MAD, with D3's dispersion, relaxed 32 placings, and has a work of separation of 0.79 J/m² for this one", "SrCaGe ends, before relaxing and in one cell of its face, in Sr, CaGe at 0.8 Å, CaGe at 2.5 Å", "MgCN₂ ends, before relaxing and in one cell of its face, in N, MgC at 0.5 Å, N at 0.9 Å, N at 2.6 Å"], "other_endings": [], "bonding": "shortest distance across 2.61 Å (N–Sr, the film's atom first); contacts within 1.17 times their covalent radii and 0.7 Å of both atoms' shortest: N–Sr 2.5 per nm² at 2.61–2.65 Å, Mg–Ge 1.3 per nm² at 2.85 Å, N–Ca 1.3 per nm² at 2.86 Å, C–Sr 2.5 per nm² at 2.90–2.92 Å, Mg–Ca 2.5 per nm² at 3.47–3.48 Å", "structure": {"cell_A": [[4.923, 0.0, 0.0], [0.0, 16.178, 0.0], [0.0, 0.0, 53.76]], "symbols": "Sr Ge Ca Ca Ge Sr Sr Ge Ca Ca Ge Sr Sr Ge Ca Ca Ge Sr Sr Ge Ca Ca Ge Sr Sr Ge Ca Ca Ge Sr Sr Ge Ca Ca Ge Sr Sr Ge Ca Ca Ge Sr Sr Ge Ca Ca Ge Sr Sr Ge Ca Ca Ge Sr Sr Ge Ca Ca Ge Sr N Mg C N N Mg C N N Mg C N N Mg C N N Mg C N N Mg C N N Mg C N N Mg C N N Mg C N N Mg C N N Mg C N N Mg C N N Mg C N N Mg C N N Mg C N N Mg C N N Mg C N N Mg C N N Mg C N N Mg C N N Mg C N N Mg C N N Mg C N N Mg C N N Mg C N N Mg C N N Mg C N N Mg C N N Mg C N N Mg C N N Mg C N N Mg C N N Mg C N N Mg C N N Mg C N", "substrate_atoms": 60, "positions_from_the_learned_potential_A": [[3.69, 3.72, 6.58], [1.23, 1.97, 7.42], [1.23, 7.1, 7.4], [3.69, 1.13, 8.88], [3.69, 6.14, 9.02], [1.23, 3.94, 9.82], [1.23, 7.97, 11.09], [3.69, 2.16, 11.77], [3.69, 5.24, 12.06], [1.23, 2.85, 13.42], [1.23, 5.93, 13.71], [3.69, 0.17, 14.37], [3.69, 4.22, 15.67], [1.23, 1.89, 16.33], [1.23, 6.89, 16.62], [3.69, 1.19, 17.98], [3.69, 6.2, 18.27], [1.23, 3.87, 18.93], [1.23, 7.91, 20.23], [3.69, 2.16, 20.89], [3.69, 5.24, 21.18], [1.23, 2.85, 22.53], [1.23, 5.93, 22.82], [3.7, 0.15, 23.63], [3.67, 4.08, 24.86], [1.24, 1.86, 25.61], [1.22, 7.02, 25.69], [3.98, 0.72, 27.56], [3.64, 6.23, 27.08], [1.14, 4.39, 27.93], [3.69, 11.81, 6.58], [1.23, 10.06, 7.42], [1.23, 15.19, 7.4], [3.69, 9.22, 8.88], [3.69, 14.23, 9.02], [1.23, 12.03, 9.82], [1.23, 16.06, 11.09], [3.69, 10.25, 11.77], [3.69, 13.33, 12.06], [1.23, 10.94, 13.42], [1.23, 14.02, 13.71], [3.69, 8.26, 14.37], [3.69, 12.31, 15.67], [1.23, 9.98, 16.33], [1.23, 14.98, 16.62], [3.69, 9.28, 17.98], [3.69, 14.29, 18.27], [1.23, 11.96, 18.93], [1.23, 16.0, 20.23], [3.69, 10.25, 20.89], [3.69, 13.33, 21.18], [1.23, 10.94, 22.53], [1.23, 14.02, 22.82], [3.69, 8.22, 23.57], [3.68, 12.2, 24.74], [1.26, 10.02, 25.45], [1.26, 14.97, 25.75], [3.84, 9.19, 27.32], [3.64, 14.02, 27.22], [1.16, 12.2, 27.9], [1.85, 3.16, 47.18], [3.11, 1.54, 46.63], [0.73, 3.16, 46.74], [4.5, 3.16, 46.27], [2.74, 1.54, 44.53], [4.11, 3.16, 44.07], [1.64, 4.78, 44.02], [0.54, 4.79, 43.5], [3.59, 3.12, 41.93], [0.05, 4.83, 41.38], [2.5, 3.21, 41.38], [1.42, 3.3, 40.83], [4.6, 1.5, 39.25], [1.05, 3.21, 38.7], [3.51, 1.59, 38.7], [2.43, 4.92, 38.15], [0.68, 3.12, 36.56], [2.06, 4.83, 36.01], [4.52, 3.21, 36.01], [3.44, 3.3, 35.47], [1.6, 1.61, 33.8], [2.97, 3.26, 33.42], [0.51, 4.85, 33.37], [4.31, 4.84, 32.87], [2.51, 3.27, 31.07], [3.93, 4.9, 30.83], [1.36, 3.24, 30.64], [0.24, 3.25, 30.16], [1.85, 16.11, 47.18], [3.11, 14.49, 46.63], [0.73, 16.11, 46.74], [4.5, 16.11, 46.27], [2.74, 14.48, 44.53], [4.11, 16.1, 44.07], [1.64, 1.55, 44.02], [0.54, 1.55, 43.5], [3.59, 16.06, 41.93], [0.05, 1.59, 41.38], [2.5, 16.15, 41.38], [1.42, 0.07, 40.83], [4.6, 14.44, 39.25], [1.05, 16.15, 38.7], [3.51, 14.53, 38.7], [2.43, 1.69, 38.15], [0.68, 16.06, 36.56], [2.06, 1.59, 36.01], [4.52, 16.15, 36.01], [3.44, 0.07, 35.47], [1.58, 14.57, 33.76], [2.98, 16.16, 33.42], [0.49, 1.6, 33.32], [4.28, 1.61, 32.83], [2.45, 0.06, 30.67], [3.88, 1.63, 30.84], [1.3, 0.13, 30.24], [0.15, 0.18, 29.83], [1.85, 12.87, 47.18], [3.11, 11.25, 46.63], [0.73, 12.87, 46.74], [4.5, 12.87, 46.27], [2.74, 11.25, 44.53], [4.11, 12.87, 44.07], [1.64, 14.49, 44.02], [0.54, 14.5, 43.5], [3.59, 12.82, 41.93], [0.05, 14.54, 41.38], [2.5, 12.92, 41.38], [1.42, 13.01, 40.83], [4.6, 11.2, 39.25], [1.05, 12.92, 38.7], [3.51, 11.3, 38.7], [2.43, 14.63, 38.15], [0.68, 12.82, 36.56], [2.06, 14.54, 36.01], [4.52, 12.92, 36.01], [3.44, 13.01, 35.47], [1.61, 11.31, 33.78], [3.0, 12.99, 33.34], [0.49, 14.61, 33.21], [4.31, 14.65, 32.67], [2.59, 12.92, 31.11], [3.87, 14.58, 30.4], [1.43, 12.91, 30.72], [0.3, 12.88, 30.27], [1.85, 9.64, 47.18], [3.11, 8.02, 46.63], [0.73, 9.63, 46.74], [4.5, 9.63, 46.27], [2.74, 8.01, 44.53], [4.11, 9.63, 44.07], [1.64, 11.25, 44.02], [0.54, 11.26, 43.5], [3.59, 9.59, 41.93], [0.05, 11.3, 41.38], [2.5, 9.68, 41.38], [1.42, 9.77, 40.83], [4.6, 7.97, 39.25], [1.05, 9.68, 38.7], [3.51, 8.06, 38.7], [2.43, 11.39, 38.15], [0.68, 9.59, 36.56], [2.06, 11.3, 36.01], [4.52, 9.68, 36.01], [3.44, 9.77, 35.47], [1.6, 8.12, 33.79], [3.01, 9.71, 33.47], [0.5, 11.29, 33.28], [4.3, 11.27, 32.78], [2.5, 9.68, 30.4], [3.92, 11.28, 30.75], [1.34, 9.69, 30.05], [0.16, 9.73, 29.7], [1.85, 6.4, 47.18], [3.11, 4.78, 46.63], [0.73, 6.4, 46.74], [4.5, 6.4, 46.27], [2.74, 4.78, 44.53], [4.11, 6.4, 44.07], [1.64, 8.02, 44.02], [0.54, 8.02, 43.5], [3.59, 6.35, 41.93], [0.05, 8.06, 41.38], [2.5, 6.44, 41.38], [1.42, 6.54, 40.83], [4.6, 4.73, 39.25], [1.05, 6.45, 38.7], [3.51, 4.83, 38.7], [2.43, 8.16, 38.15], [0.68, 6.35, 36.56], [2.06, 8.06, 36.01], [4.52, 6.44, 36.01], [3.44, 6.54, 35.47], [1.62, 4.86, 33.86], [2.99, 6.5, 33.38], [0.5, 8.16, 33.26], [4.32, 8.21, 32.73], [2.6, 6.5, 31.2], [3.94, 8.03, 30.64], [1.46, 6.46, 30.75], [0.34, 6.42, 30.29]], "relaxed_positions_A": [[3.69, 3.72, 6.58], [1.23, 1.97, 7.42], [1.23, 7.1, 7.4], [3.69, 1.13, 8.88], [3.69, 6.14, 9.02], [1.23, 3.94, 9.82], [1.23, 7.97, 11.09], [3.69, 2.16, 11.77], [3.69, 5.24, 12.06], [1.23, 2.85, 13.42], [1.23, 5.93, 13.71], [3.69, 0.17, 14.37], [3.69, 4.22, 15.67], [1.23, 1.89, 16.33], [1.23, 6.89, 16.62], [3.69, 1.19, 17.98], [3.69, 6.2, 18.27], [1.23, 3.87, 18.93], [1.23, 7.91, 20.23], [3.69, 2.16, 20.89], [3.69, 5.24, 21.18], [1.23, 2.85, 22.53], [1.23, 5.93, 22.82], [3.69, 0.16, 23.51], [3.67, 4.17, 24.84], [1.33, 1.86, 25.6], [1.22, 7.03, 25.71], [3.94, 0.84, 27.32], [3.63, 6.23, 27.26], [1.16, 4.36, 27.89], [3.69, 11.81, 6.58], [1.23, 10.06, 7.42], [1.23, 15.19, 7.4], [3.69, 9.22, 8.88], [3.69, 14.23, 9.02], [1.23, 12.03, 9.82], [1.23, 16.06, 11.09], [3.69, 10.25, 11.77], [3.69, 13.33, 12.06], [1.23, 10.94, 13.42], [1.23, 14.02, 13.71], [3.69, 8.26, 14.37], [3.69, 12.31, 15.67], [1.23, 9.98, 16.33], [1.23, 14.98, 16.62], [3.69, 9.28, 17.98], [3.69, 14.29, 18.27], [1.23, 11.96, 18.93], [1.23, 16.0, 20.23], [3.69, 10.25, 20.89], [3.69, 13.33, 21.18], [1.23, 10.94, 22.53], [1.23, 14.02, 22.82], [3.68, 8.24, 23.47], [3.68, 12.23, 24.72], [1.29, 10.02, 25.43], [1.25, 14.97, 25.72], [3.84, 9.21, 27.16], [3.63, 14.05, 27.23], [1.18, 12.17, 27.84], [1.86, 3.13, 47.01], [3.11, 1.51, 46.46], [0.73, 3.13, 46.57], [4.51, 3.13, 46.1], [2.75, 1.51, 44.36], [4.11, 3.13, 43.9], [1.65, 4.75, 43.85], [0.54, 4.76, 43.33], [3.59, 3.08, 41.76], [0.05, 4.8, 41.21], [2.51, 3.18, 41.21], [1.43, 3.27, 40.66], [4.6, 1.47, 39.08], [1.06, 3.18, 38.53], [3.52, 1.56, 38.53], [2.44, 4.89, 37.98], [0.69, 3.08, 36.39], [2.07, 4.8, 35.84], [4.53, 3.18, 35.84], [3.44, 3.27, 35.29], [1.57, 1.59, 33.71], [2.94, 3.23, 33.21], [0.49, 4.82, 33.22], [4.31, 4.8, 32.71], [2.49, 3.23, 31.0], [3.9, 4.88, 30.58], [1.34, 3.2, 30.57], [0.22, 3.19, 30.08], [1.86, 16.08, 47.01], [3.11, 14.46, 46.46], [0.73, 16.07, 46.57], [4.51, 16.07, 46.1], [2.75, 14.45, 44.36], [4.11, 16.07, 43.9], [1.65, 1.52, 43.85], [0.54, 1.52, 43.33], [3.59, 16.03, 41.76], [0.05, 1.56, 41.21], [2.51, 16.12, 41.21], [1.43, 0.04, 40.66], [4.6, 14.41, 39.08], [1.06, 16.12, 38.53], [3.52, 14.5, 38.53], [2.44, 1.65, 37.98], [0.69, 16.03, 36.39], [2.07, 1.56, 35.84], [4.53, 16.12, 35.84], [3.44, 0.04, 35.29], [1.59, 14.53, 33.7], [2.91, 16.11, 33.13], [0.46, 1.59, 33.21], [4.27, 1.59, 32.72], [2.42, 0.02, 30.84], [3.86, 1.59, 30.7], [1.29, 0.09, 30.34], [0.18, 0.14, 29.84], [1.86, 12.84, 47.01], [3.11, 11.22, 46.46], [0.73, 12.84, 46.57], [4.51, 12.84, 46.1], [2.75, 11.22, 44.36], [4.11, 12.84, 43.9], [1.65, 14.46, 43.85], [0.54, 14.46, 43.33], [3.59, 12.79, 41.76], [0.05, 14.5, 41.21], [2.51, 12.88, 41.21], [1.43, 12.98, 40.66], [4.6, 11.17, 39.08], [1.06, 12.89, 38.53], [3.52, 11.27, 38.53], [2.44, 14.6, 37.98], [0.69, 12.79, 36.39], [2.07, 14.5, 35.84], [4.53, 12.88, 35.84], [3.44, 12.98, 35.29], [1.6, 11.3, 33.69], [2.99, 12.98, 33.15], [0.48, 14.57, 33.16], [4.31, 14.61, 32.63], [2.6, 12.93, 31.01], [3.83, 14.54, 30.03], [1.43, 12.91, 30.64], [0.3, 12.88, 30.19], [1.86, 9.6, 47.01], [3.11, 7.98, 46.46], [0.73, 9.6, 46.57], [4.51, 9.6, 46.1], [2.75, 7.98, 44.36], [4.11, 9.6, 43.9], [1.65, 11.22, 43.85], [0.54, 11.23, 43.33], [3.59, 9.55, 41.76], [0.05, 11.27, 41.21], [2.51, 9.65, 41.21], [1.43, 9.74, 40.66], [4.6, 7.94, 39.08], [1.06, 9.65, 38.53], [3.52, 8.03, 38.53], [2.44, 11.36, 37.98], [0.69, 9.55, 36.39], [2.07, 11.27, 35.84], [4.53, 9.65, 35.84], [3.44, 9.74, 35.29], [1.6, 8.08, 33.7], [2.94, 9.68, 33.17], [0.49, 11.28, 33.19], [4.3, 11.26, 32.68], [2.45, 9.69, 30.75], [3.91, 11.3, 30.64], [1.32, 9.7, 30.24], [0.2, 9.74, 29.74], [1.86, 6.37, 47.01], [3.11, 4.75, 46.46], [0.73, 6.37, 46.57], [4.51, 6.37, 46.1], [2.75, 4.75, 44.36], [4.11, 6.37, 43.9], [1.65, 7.99, 43.85], [0.54, 7.99, 43.33], [3.59, 6.32, 41.76], [0.05, 8.03, 41.21], [2.51, 6.41, 41.21], [1.43, 6.51, 40.66], [4.6, 4.7, 39.08], [1.06, 6.41, 38.53], [3.52, 4.79, 38.53], [2.44, 8.12, 37.98], [0.69, 6.32, 36.39], [2.07, 8.03, 35.84], [4.53, 6.41, 35.84], [3.44, 6.51, 35.29], [1.6, 4.84, 33.73], [2.99, 6.47, 33.18], [0.5, 8.12, 33.14], [4.34, 8.15, 32.59], [2.64, 6.47, 31.1], [3.95, 7.97, 30.41], [1.49, 6.42, 30.65], [0.38, 6.35, 30.18]], "largest_force_eV_per_A": 0.215}, "run_times": ["structure search with the learned potential PET-MAD and D3 (200 atoms): 613 s on 16 vCPUs (Intel Xeon).", "r²SCAN+rVV10 potentials and edges of a bulk crystal in our DFT code, 2 runs (4 to 12 atoms): 4 to 16 s each on 16 vCPUs (AMD EPYC).", "HSE06 band edges of a bulk crystal in our DFT code, 2 runs (4 to 12 atoms): 6 to 9 s each on 16 vCPUs (AMD EPYC).", "r²SCAN+rVV10 relaxation of a slab in our DFT code, 3 runs (60 to 200 atoms): 37 to 3,810 s each on 16 vCPUs (AMD EPYC, Intel Xeon).", "r²SCAN+rVV10 single point of a slab in our DFT code, 3 runs (60 to 200 atoms): 43 to 320 s each on 16 vCPUs (AMD EPYC, Intel Xeon)."]}